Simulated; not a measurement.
{"formula": "Ba6BiPo2I3", "space_group": "C2/m", "property": "orbital make-up of the electronic states", "method": {"name": "r²SCAN+rVV10, with Löwdin's projections of the states", "program": "our DFT code", "known_error": "In our tests on 61 crystals, our DFT code and VASP agreed within 0.05 eV on a centre and 1 point on a share nine times in ten, but another choice of orbitals often changes a share by 10 to 60% of itself, and typically moves a centre by 0.1 eV, or by 0.3 for an early metal's d and 0.7 for a metal's p."}, "notes": ["Our DFT code projects the states on free atoms' orbitals, made orthogonal by Löwdin's method, and our own script averages over energy, so counts and shares are approximate.", "A shell's centre is the mean energy of the middle 80% of its filled states, over all its element's atoms, and its marks are the means around their 10% and 90% points. Its count includes its share of the bonds, so a formally empty shell has one too.", "Energies are from the Fermi level, and states are counted down to −17 eV. A shell may have gaps between its marks, so its centre is a mean and needn't be a level. Weight in a distant band can pull a mark far out, and the centre too.", "Densities of states are of both spins, and are converged to about 5%, except beside narrow peaks and in dips. Those at the Fermi level are averaged over about 0.1 eV, so beside a steep edge they take in its tail.", "The rest of the states lies in shells that aren't named, such as most elements' outer s, or in no orbital, as between the atoms. Most metals' empty p shells aren't projected on, so their neighbours' counts and shares take in part of that weight.", "The empty d shell of Ba is projected on for the shares, and not for the counts.", "The d shell of Ba is wide enough to take in part of the neighbours' states, so its weight at the Fermi level can be too high.", "These states are calculated without spin–orbit coupling, which would split Ba 5p, Bi 6p, I 5p and Po 6p.", "The remaining notes are on the crystal's structure and ground state.", "Nearly all the compounds of Po from which the hull is built are copies of like elements' compounds, so a missing competing phase is likelier than usual."], "values": {"filled_shells": {"Ba 5p": {"electrons_per_atom": 6.0, "centre_eV": -15.09, "lower_mark_eV": -15.5, "upper_mark_eV": -14.6}, "Bi 6s": {"electrons_per_atom": 1.8, "centre_eV": -10.57, "lower_mark_eV": -11.4, "upper_mark_eV": -10.6}, "Bi 6p": {"electrons_per_atom": 5.0, "centre_eV": -2.05, "lower_mark_eV": -2.6, "upper_mark_eV": -2.0}, "Po 6p": {"electrons_per_atom": 5.4, "centre_eV": -3.39, "lower_mark_eV": -3.8, "upper_mark_eV": -3.1}, "I 5p": {"electrons_per_atom": 5.7, "centre_eV": -5.56, "lower_mark_eV": -5.9, "upper_mark_eV": -5.3}}, "states_at_the_fermi_level_per_eV_per_atom": 0.38, "mean_states_per_eV_per_atom_in_ranges_from_the_fermi_level": {"−1.5 to 0 eV": 0.11, "−0.3 to 0 eV": 0.32, "0 to 0.3 eV": 0.53, "0 to 1.5 eV": 0.78}, "shares_at_the_fermi_level_percent": {"Ba 5d": 87, "I 5p": 2, "Po 6p": 2, "Bi 6p": 1, "the rest": 8}, "states_at_the_fermi_level_per_eV_per_atom_of_its_element": {"Ba 5d": 0.66, "Bi 6s": 0.002, "Bi 6p": 0.057, "Po 6p": 0.036, "I 5p": 0.03}}, "structure": {"cell": {"a": 8.738, "b": 15.127, "c": 8.534, "beta": 109.94}, "sites": [["Ba", "4i", 0.2476, 0, 0.7619], ["Ba", "8j", 0.2422, 0.1636, 0.2362], ["Bi", "2a", 0, 0, 0], ["Po", "4g", 0, 0.3337, 0], ["I", "2d", 0, 0.5, 0.5], ["I", "4h", 0, 0.169, 0.5]], "relaxed_in": "r²SCAN+rVV10", "starting_structure": "a guess, made by putting other elements into another crystal's structure, with its cell estimated from like compounds, by learned potentials and a fit to DFT's volumes"}, "ground_state": {"method": "r²SCAN+rVV10", "program": "our DFT code", "energy_above_hull_meV_per_atom": 0, "magnetic_order": "none"}, "notes_on_the_results": {"notes": ["Within 1.5 eV of the Fermi level the density of states, per eV and atom and averaged over about 0.1 eV, is highest (1.11) at the upper end of that range. Unaveraged, it is under 0.002, as in a gap or a very light band, from about −1.90 to −0.75 eV."]}, "run_times": {"this_property": ["Our DFT code, r²SCAN+rVV10 single point with density of states, 2 runs (12 atoms, 5×5×5 k-mesh, 648-point k-mesh for the density of states): 2.2 to 3.4 min each on 16 vCPUs (Intel Xeon).", "Of these, the runs added for the analysis of the shells (methods run: r²SCAN+rVV10) used 36 vCPU-minutes.", "Of these, the runs added for the analysis of the Fermi level (methods run: r²SCAN+rVV10) used 54 vCPU-minutes.", "A calculation may also rest on runs that weren't added for it."]}}